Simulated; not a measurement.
{"formula": "Y2CuAl7", "space_group": "P4mm", "property": "Bader charges", "method": {"name": "r²SCAN, with Bader's analysis of an all-electron density by linearised augmented plane waves (LAPW), on the structure that was relaxed by PAW", "program": "The DFT code, after a first analysis in the DFT code", "known_error": "LAPW is used since a first analysis by PAW showed a very flat density between the atoms. There a small change of the density can create, remove or multiply the electrons outside the atoms, and the DFT code warns that even a small error or strain can change an atom's charge by over 1 e. We give no figure for LAPW's own error, and these values are for one functional, one volume and one k-mesh, and for its default basis. A larger basis can still change or remove a faint maximum."}, "notes": ["Sites are numbered by element in the order of the structure's list, and are given only where an element's atoms differ by 0.05 e or more.", "A Bader charge is not an oxidation state: in a salt it's usually smaller, and in an alloy it also counts how the atoms share the space.", "Our own script averages the atoms' charges, and gives any maximum of the density on a bond between two like atoms of a non-metal or metalloid to those atoms.", "Electrons between the atoms, as in an electride, count as an atom's unless the density has a maximum there."], "values": {"mean_charges_e": {"Y": 1.58, "Cu": -2.68, "Al": 0.03}, "charges_of_unlike_sites_e": {"Y1": 1.55, "Y2": 1.6, "Al1": -0.04, "Al2": -1.03, "Al3": -0.92, "Al4": 1.02, "Al5": 0.08}, "mean_basin_volumes_Å3": {"Y": 17.0, "Cu": 27.2, "Al": 17.7}, "electrons_outside_the_atoms_per_formula_unit": 0.69}, "structure": {"cell": {"a": 4.139, "c": 11.018}, "sites": [["Y", "1a", 0, 0, 0], ["Y", "1b", 0.5, 0.5, 0.4981], ["Cu", "1a", 0, 0, 0.3822], ["Al", "1a", 0, 0, 0.5933], ["Al", "1b", 0.5, 0.5, 0.1136], ["Al", "1b", 0.5, 0.5, 0.8888], ["Al", "2c", 0.5, 0, 0.264], ["Al", "2c", 0.5, 0, 0.7428]], "relaxed_in": "r²SCAN", "starting_structure": "a guess, made by putting other elements into another crystal's structure, and relaxing or resizing it with learned potentials"}, "ground_state": {"method": "r²SCAN", "program": "dft", "energy_above_hull_meV_per_atom": 58, "magnetic_order": "none"}, "notes_on_the_results": {"notes": ["The density has maxima away from the nuclei, whose 0.69 electrons per formula unit belong to no atom.", "The cell's one such maximum is faint: on the way to a nearby nucleus the density falls by only 0.28%. The charges of a formula unit's atoms add up to the electrons outside the atoms, and so depend on it too.", "All the electrons outside the atoms lie on bonds between two Al atoms. It's only by convention that they count as no atom's, since our script would give such a maximum between two Si atoms to those atoms.", "Without the faint maxima, the charge of one of Al's sites would be about 0.34 e lower, by a rough estimate that shares each maximum equally among its nearest atoms.", "No other run in this record confirms LAPW's figures.", "The basins leave out 2% of the cell, where the density is under 0.001 electrons per bohr³ or belongs to no atom."]}, "run_times": {"this_property": ["r²SCAN single point with Bader charges (10 atoms, 432 k-points): 31 s on 4 vCPUs (AMD EPYC).", "r²SCAN all-electron LAPW single point with Bader charges (10 atoms, 432 k-points): 3.0 min on 4 vCPUs (Intel Xeon).", "Together these used 14 vCPU-minutes."]}}